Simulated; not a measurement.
{"material": "R-3c Ga₂O₃(0001) on R-3m Bi₂GeTe₄(0001)", "family": "junctions of semiconductors and insulators", "design": {"substrate": "Bi2GeTe4", "film": "Ga2O3 R-3c", "fit": 1}, "method": "One abrupt interface between two stoichiometric slabs in vacuum, at 0 K, with the film strained to the substrate. Indices are on the axes of each space group's standard setting. Each crystal was relaxed beforehand in r²SCAN+rVV10 in VASP. The learned potential PET-MAD ranked its faces and endings, and with D3 chose the arrangement, and but for magnetic metals and some other magnets set the film's thinning and inner displacements and each slab's far face, which DFT holds as they are. r²SCAN+rVV10 in our DFT code (PAW, 480 eV, dipole correction) relaxed up to 6 Å on each side of the interface, and the same atoms of each slab alone, for up to three pairs of endings. The values are those of the pair with the highest work of separation less the cost of its two cuts, which is the potential's less what the bare slabs gain in DFT. Band edges are those of the unstrained bulk crystals in HSE06, plus any spin–orbit shift, lined up by the atoms' potentials in each slab's middle, and followed to the interface along any field there. The spin–orbit shifts of Bi₂GeTe₄ are HSE06's own, on that build. They're how far the whole zone's edges move, against the mean potential, when the coupling is turned on. The spin–orbit shifts of Ga₂O₃ are from r²SCAN in VASP.", "check_against_measurements": {"summary": "The valence offsets were compared with published measurements on 103 pairs, whatever face was measured, and the conduction offsets on 40, many of them derived from measured gaps. They were 0.91 and 0.93 eV off (root mean square). Half of the valence offsets were within 0.38 eV, but 19 missed by over 1 eV, and the worst by 3.9 eV. Sorted afterwards, those with a face that is said to be made neutral by a partly filled plane, or with a warning of a field, did no better than predicting no change, and those with a gap of over 6 eV were about 1.2 eV off. The work and the dipole are unchecked. About a fifth of the library was added after this comparison: most of its magnets, ordered alloys and semimetals, every crystal of over 24 atoms, and those with Pr, Nd or a noble gas.", "properties": {"valence offset": {"bar": "missed, with a mean error in a change of 0.92 eV, against a bar of 0.35 and 1.76 for predicting no change", "least_change_taken_as_resolved": "0.95 eV"}, "conduction offset": {"bar": "missed, with a mean error in a change of 0.70 eV, against a bar of 0.35 and 1.42 for predicting no change", "least_change_taken_as_resolved": "0.95 eV"}}}, "known_limit": "Our DFT code often warns that a k-mesh, which is shifted off Γ, lacks the crystal's symmetry. For 107 bulk crystals with that warning, the HSE06 gaps were within 0.1 eV of VASP's. Its effect on the slabs is untested.", "warnings": ["Nothing tests how far the two crystals would react in time, or whether this interface could be grown. Other faces, endings or oxygen contents can give very different values."], "caution": "Some of these results are doubtful; see the notes after them.", "substrate": {"formula": "Bi2GeTe4", "space_group": "R-3m", "lattice_lengths_A": [4.333, 4.333, 42.277], "face": "(0001)", "cells_in_the_ending": 1, "outer_planes_before_relaxing": "Te, Bi at 1.7 Å", "on_the_relaxed_bare_face": "each element's outermost atom lies at a depth of 0.0 Å for Te, 1.7 Å for Bi and 5.5 Å for Ge", "hse06_gap_eV": 0.11, "r2scan_rvv10_gap_without_spin_orbit_coupling_eV": 0.88, "spin_orbit_coupling_included": true, "bare_ionisation_energy_eV": 5.15, "bare_electron_affinity_eV": 5.04}, "film": {"formula": "Ga2O3", "space_group": "R-3c", "lattice_lengths_A": [4.985, 4.985, 13.421], "face": "(0001)", "cells_in_the_ending": 1, "outer_planes_before_relaxing": "Ga, O₃ at 0.8 Å, Ga at 1.6 Å, Ga at 2.2 Å", "on_the_relaxed_bare_face": "each element's outermost atom lies at a depth of 0.0 Å for Ga and 0.1 Å for O", "note": "The lattice lengths are the unstrained crystal's, and the bare levels the strained film's.", "hse06_gap_eV": 4.63, "r2scan_rvv10_gap_without_spin_orbit_coupling_eV": 3.53, "spin_orbit_coupling_included": true, "bare_ionisation_energy_eV": 7.98, "bare_electron_affinity_eV": 3.35}, "fit": "3 cells of Ga₂O₃(0001) on 4 of Bi₂GeTe₄(0001), with [01-10] along [1-210], in 65.0 Å² and 176 atoms; the film is strained by +0.4% and +0.4% in the plane and −0.2% along its normal", "values": {"valence_offset_eV": -2.2, "conduction_offset_eV": 2.33, "work_of_separation_J_per_m2": 0.4, "shortest_distance_across_A": 2.77, "interface_dipole_eV": 0.63, "alignment": "straddling (type I), with the lower conduction edge in Bi₂GeTe₄ and the higher valence edge in Bi₂GeTe₄"}, "standard_errors": {}, "definitions": {"valence_offset_eV": "The film's valence edge less the substrate's.", "conduction_offset_eV": "The film's conduction edge less the substrate's.", "work_of_separation_J_per_m2": "The energy to part the interface into two relaxed slabs, with the film still strained.", "shortest_distance_across_A": "The shortest distance between an atom of the substrate and one of the film.", "interface_dipole_eV": "How far joining raises the film's levels against the substrate's, from where a common vacuum level puts them."}, "search": ["the learned potential PET-MAD, with D3's dispersion, relaxed 32 placings, and has a work of separation of 0.39 J/m² for this one", "Bi₂GeTe₄ ends, before relaxing and in one cell of its face, in Te, Bi at 1.7 Å", "Ga₂O₃ ends, before relaxing and in one cell of its face, in Ga, O₃ at 0.8 Å, Ga at 1.6 Å, Ga at 2.2 Å"], "other_endings": [], "bonding": "shortest distance across 2.77 Å (Ga–Te, the film's atom first); contacts within 1.17 times their covalent radii and 0.7 Å of both atoms' shortest: Ga–Te 1.5 per nm² at 2.77 Å", "structure": {"cell_A": [[8.665, 0.0, 0.0], [-4.333, 7.504, 0.0], [0.0, 0.0, 57.6]], "symbols": "Te Bi Te Ge Te Bi Te Te Bi Te Ge Te Bi Te Te Bi Te Ge Te Bi Te Te Bi Te Ge Te Bi Te Te Bi Te Ge Te Bi Te Te Bi Te Ge Te Bi Te Te Bi Te Ge Te Bi Te Te Bi Te Ge Te Bi Te Ga O O O Ga Ga O O O Ga Ga O O O Ga Ga O O O Ga Ga O O O Ga Ga O O O Ga Ga O O O Ga Ga O O O Ga Ga O O O Ga Ga O O O Ga Ga O O O Ga Ga O O O Ga Ga O O O Ga Ga O O O Ga Ga O O O Ga Ga O O O Ga Ga O O O Ga Ga O O O Ga Ga O O O Ga Ga O O O Ga Ga O O O Ga Ga O O O Ga Ga O O O Ga Ga O O O Ga", "substrate_atoms": 56, "positions_from_the_learned_potential_A": [[2.17, 1.25, 6.84], [-2.16, 3.75, 8.58], [0.0, 2.5, 10.69], [2.17, 1.25, 12.32], [-2.17, 3.75, 13.97], [0.0, 2.5, 16.06], [2.17, 1.25, 17.81], [2.17, 3.75, 20.93], [-0.0, 2.5, 22.68], [2.17, 1.25, 24.77], [0.0, 0.0, 26.42], [-0.01, 2.51, 28.05], [2.16, 1.22, 30.12], [0.01, 0.02, 31.92], [0.0, 5.0, 6.84], [0.01, 0.0, 8.58], [-2.16, 6.26, 10.69], [-0.0, 5.0, 12.32], [-4.33, 7.5, 13.97], [-2.17, 6.25, 16.06], [0.0, 5.0, 17.81], [-0.0, 7.5, 20.93], [-2.17, 6.25, 22.68], [-0.0, 5.0, 24.77], [-2.17, 3.75, 26.42], [-2.17, 6.24, 28.05], [0.07, 5.02, 30.18], [6.49, 3.74, 31.81], [6.5, 1.25, 6.84], [2.17, 3.75, 8.58], [4.33, 2.5, 10.69], [6.5, 1.25, 12.32], [2.17, 3.75, 13.97], [4.33, 2.5, 16.06], [6.5, 1.25, 17.81], [6.5, 3.75, 20.93], [4.33, 2.5, 22.68], [6.5, 1.25, 24.77], [4.33, -0.0, 26.42], [4.34, 2.51, 28.05], [6.49, 1.19, 30.17], [4.31, 0.01, 31.91], [4.34, 5.0, 6.84], [4.34, 0.0, 8.58], [2.17, 6.26, 10.69], [4.33, 5.0, 12.32], [-0.0, 7.5, 13.97], [2.17, 6.25, 16.06], [4.33, 5.0, 17.81], [4.33, 7.5, 20.93], [2.17, 6.25, 22.68], [4.33, 5.0, 24.77], [2.17, 3.75, 26.42], [2.16, 6.24, 28.04], [4.27, 5.03, 30.17], [2.17, 3.71, 31.91], [2.09, 5.99, 50.76], [0.59, 5.05, 50.64], [3.66, 5.16, 50.64], [-2.3, 5.26, 50.64], [-0.8, 5.99, 49.75], [0.65, 3.49, 49.4], [-0.79, 4.44, 48.4], [0.54, 6.76, 48.41], [-2.14, 6.76, 48.4], [2.09, 5.99, 47.55], [-0.8, 5.99, 46.98], [6.42, 0.0, 46.16], [0.78, 5.23, 46.16], [3.41, 5.23, 46.16], [0.65, 3.49, 45.34], [2.09, 5.99, 44.75], [0.65, 6.97, 43.92], [1.96, 4.24, 43.93], [-0.67, 4.25, 43.92], [-0.8, 5.99, 43.1], [0.65, 3.49, 42.51], [3.53, 0.0, 41.69], [-2.11, 5.23, 41.69], [0.52, 5.23, 41.69], [2.09, 5.99, 40.87], [-0.8, 5.99, 40.28], [2.09, 4.47, 39.46], [3.41, 6.74, 39.46], [0.78, 6.76, 39.46], [0.65, 3.49, 38.64], [2.09, 5.99, 38.08], [0.65, 5.04, 37.22], [3.64, 5.22, 37.21], [-2.35, 5.23, 37.22], [-0.8, 5.98, 36.23], [0.63, 3.49, 35.88], [-0.74, 4.43, 35.0], [0.53, 6.83, 34.99], [-2.18, 6.71, 34.95], [2.09, 5.99, 34.93], [6.42, 3.49, 50.76], [4.92, 2.55, 50.64], [-0.68, 2.65, 50.64], [2.03, 2.76, 50.64], [3.54, 3.49, 49.75], [4.98, 0.98, 49.4], [3.54, 1.94, 48.4], [4.87, 4.26, 48.41], [2.19, 4.25, 48.4], [6.42, 3.49, 47.55], [3.53, 3.49, 46.98], [-2.24, 5.0, 46.16], [5.11, 2.73, 46.16], [-0.93, 2.73, 46.16], [4.98, 0.99, 45.34], [6.42, 3.49, 44.75], [4.98, 4.47, 43.92], [6.3, 1.74, 43.93], [3.66, 1.74, 43.92], [3.54, 3.49, 43.1], [4.98, 0.98, 42.51], [3.53, 5.0, 41.69], [2.22, 2.73, 41.69], [4.85, 2.73, 41.69], [6.42, 3.49, 40.87], [3.54, 3.49, 40.28], [6.42, 1.97, 39.46], [-0.92, 4.24, 39.46], [5.11, 4.25, 39.46], [4.98, 0.99, 38.64], [6.43, 3.49, 38.06], [4.97, 2.52, 37.22], [-0.68, 2.71, 37.23], [2.0, 2.71, 37.2], [3.55, 3.49, 36.23], [4.99, 1.01, 35.87], [3.6, 1.93, 34.95], [4.86, 4.31, 34.99], [2.15, 4.22, 35.01], [6.43, 3.5, 34.64], [2.09, 0.99, 50.76], [0.59, 0.05, 50.64], [3.66, 0.15, 50.64], [6.36, 0.25, 50.64], [7.87, 0.98, 49.75], [4.98, 5.99, 49.4], [3.54, 6.94, 48.4], [0.54, 1.76, 48.41], [6.53, 1.75, 48.4], [2.09, 0.98, 47.55], [7.87, 0.98, 46.98], [2.09, 2.5, 46.16], [0.78, 0.23, 46.16], [3.41, 0.23, 46.16], [4.98, 5.99, 45.34], [2.09, 0.98, 44.75], [0.65, 1.97, 43.92], [-2.37, 6.75, 43.93], [3.66, 6.75, 43.92], [7.87, 0.98, 43.1], [4.98, 5.99, 42.51], [-0.8, 2.5, 41.69], [6.55, 0.23, 41.69], [0.52, 0.23, 41.69], [2.09, 0.99, 40.87], [7.87, 0.98, 40.28], [-2.25, 6.97, 39.46], [3.41, 1.74, 39.47], [0.78, 1.75, 39.47], [4.98, 5.99, 38.64], [2.09, 0.99, 38.07], [0.65, 0.04, 37.19], [3.63, 0.22, 37.2], [6.33, 0.21, 37.2], [7.87, 1.0, 36.22], [4.99, 5.98, 35.87], [3.6, 6.93, 34.99], [0.53, 1.83, 34.95], [6.49, 1.73, 34.97], [2.09, 0.99, 34.89]], "relaxed_positions_A": [[2.17, 1.25, 6.84], [-2.16, 3.75, 8.58], [0.0, 2.5, 10.69], [2.17, 1.25, 12.32], [-2.17, 3.75, 13.97], [0.0, 2.5, 16.06], [2.17, 1.25, 17.81], [2.17, 3.75, 20.93], [0.0, 2.5, 22.68], [2.17, 1.25, 24.77], [0.0, 0.0, 26.42], [0.01, 2.49, 28.06], [2.16, 1.24, 30.13], [0.02, -0.0, 31.93], [0.0, 5.0, 6.84], [0.01, 0.0, 8.58], [-2.16, 6.26, 10.69], [0.0, 5.0, 12.32], [-4.33, 7.5, 13.97], [-2.17, 6.25, 16.06], [0.0, 5.0, 17.81], [0.0, 7.5, 20.93], [-2.17, 6.25, 22.68], [0.0, 5.0, 24.77], [-2.17, 3.75, 26.42], [-2.15, 6.24, 28.07], [0.08, 5.03, 30.17], [6.52, 3.73, 31.85], [6.5, 1.25, 6.84], [2.17, 3.75, 8.58], [4.33, 2.5, 10.69], [6.5, 1.25, 12.32], [2.17, 3.75, 13.97], [4.33, 2.5, 16.06], [6.5, 1.25, 17.81], [6.5, 3.75, 20.93], [4.33, 2.5, 22.68], [6.5, 1.25, 24.77], [4.33, 0.0, 26.42], [4.36, 2.49, 28.07], [6.49, 1.2, 30.17], [4.34, -0.01, 31.93], [4.34, 5.0, 6.84], [4.34, 0.0, 8.58], [2.17, 6.26, 10.69], [4.33, 5.0, 12.32], [0.0, 7.5, 13.97], [2.17, 6.25, 16.06], [4.33, 5.0, 17.81], [4.33, 7.5, 20.93], [2.17, 6.25, 22.68], [4.33, 5.0, 24.77], [2.17, 3.75, 26.42], [2.18, 6.23, 28.09], [4.28, 5.04, 30.17], [2.19, 3.73, 31.92], [2.09, 5.99, 50.76], [0.59, 5.05, 50.64], [3.66, 5.16, 50.63], [-2.3, 5.26, 50.64], [-0.79, 5.99, 49.75], [0.65, 3.49, 49.4], [-0.79, 4.45, 48.4], [0.54, 6.77, 48.4], [-2.14, 6.76, 48.4], [2.09, 5.99, 47.55], [-0.8, 5.99, 46.98], [6.42, 0.01, 46.16], [0.78, 5.23, 46.16], [3.41, 5.23, 46.16], [0.65, 3.49, 45.34], [2.09, 5.99, 44.75], [0.65, 6.98, 43.92], [1.96, 4.25, 43.93], [-0.67, 4.25, 43.92], [-0.8, 5.99, 43.1], [0.65, 3.49, 42.51], [3.54, 0.01, 41.69], [-2.11, 5.23, 41.69], [0.52, 5.23, 41.69], [2.09, 5.99, 40.87], [-0.8, 5.99, 40.28], [2.09, 4.47, 39.47], [3.42, 6.75, 39.46], [0.78, 6.76, 39.46], [0.65, 3.49, 38.64], [2.09, 6.0, 38.09], [0.65, 5.05, 37.23], [3.64, 5.22, 37.22], [-2.35, 5.24, 37.24], [-0.8, 5.98, 36.24], [0.63, 3.49, 35.89], [-0.75, 4.43, 35.02], [0.53, 6.83, 35.01], [-2.18, 6.72, 34.97], [2.09, 5.99, 34.97], [6.43, 3.49, 50.76], [4.92, 2.55, 50.64], [-0.68, 2.66, 50.63], [2.03, 2.76, 50.64], [3.54, 3.49, 49.75], [4.98, 0.99, 49.4], [3.54, 1.95, 48.4], [4.87, 4.27, 48.4], [2.2, 4.26, 48.4], [6.42, 3.49, 47.55], [3.54, 3.49, 46.98], [-2.24, 5.01, 46.16], [5.11, 2.73, 46.16], [-0.92, 2.73, 46.16], [4.98, 0.99, 45.34], [6.43, 3.49, 44.75], [4.98, 4.47, 43.92], [6.3, 1.75, 43.93], [3.67, 1.75, 43.92], [3.54, 3.49, 43.1], [4.98, 0.99, 42.51], [3.54, 5.01, 41.69], [2.22, 2.73, 41.69], [4.85, 2.73, 41.69], [6.43, 3.49, 40.87], [3.54, 3.49, 40.28], [6.42, 1.97, 39.46], [-0.92, 4.25, 39.47], [5.11, 4.25, 39.46], [4.98, 1.0, 38.64], [6.43, 3.49, 38.05], [4.97, 2.52, 37.24], [-0.67, 2.71, 37.24], [2.0, 2.71, 37.21], [3.55, 3.49, 36.24], [4.99, 1.01, 35.88], [3.6, 1.93, 34.97], [4.87, 4.31, 35.01], [2.15, 4.22, 35.02], [6.43, 3.5, 34.61], [2.09, 0.99, 50.76], [0.59, 0.05, 50.64], [3.66, 0.16, 50.63], [6.36, 0.26, 50.64], [7.87, 0.99, 49.75], [4.98, 5.99, 49.4], [3.54, 6.95, 48.4], [0.54, 1.77, 48.4], [6.53, 1.76, 48.4], [2.09, 0.99, 47.55], [7.87, 0.99, 46.98], [2.09, 2.51, 46.16], [0.78, 0.23, 46.16], [3.41, 0.23, 46.16], [4.98, 5.99, 45.34], [2.09, 0.99, 44.75], [0.65, 1.97, 43.92], [-2.37, 6.75, 43.93], [3.67, 6.75, 43.92], [7.87, 0.99, 43.1], [4.98, 5.99, 42.51], [-0.8, 2.51, 41.69], [6.55, 0.23, 41.69], [0.52, 0.23, 41.69], [2.09, 0.99, 40.87], [7.87, 0.99, 40.28], [-2.25, 6.98, 39.47], [3.41, 1.74, 39.47], [0.78, 1.75, 39.47], [4.99, 5.99, 38.64], [2.09, 0.99, 38.08], [0.65, 0.05, 37.2], [3.63, 0.22, 37.21], [6.33, 0.22, 37.21], [7.87, 1.01, 36.23], [4.99, 5.98, 35.88], [3.6, 6.93, 35.0], [0.53, 1.83, 34.97], [6.49, 1.74, 35.0], [2.09, 0.99, 34.92]], "largest_force_eV_per_A": 0.018}, "notes_on_the_results": {"warnings": ["Spin–orbit coupling may close or invert Bi₂GeTe₄'s gap, so its edges may be out by a few tenths of an eV.", "The comparison with measurements had no search of the whole zone, and took every spin–orbit shift from r²SCAN, so it doesn't test how the edges of Bi₂GeTe₄ are found here."]}, "run_times": ["structure search with the learned potential PET-MAD and D3 (176 atoms): 479 s on 16 vCPUs (AMD EPYC).", "r²SCAN+rVV10 potentials and edges of a bulk crystal in our DFT code, 2 runs (7 to 10 atoms): 5 to 7 s each on 16 vCPUs (AMD EPYC).", "HSE06 band edges of a bulk crystal in our DFT code, 2 runs (7 to 10 atoms): 7 to 14 s each on 16 vCPUs (AMD EPYC).", "r²SCAN+rVV10 relaxation of a slab in our DFT code, 3 runs (56 to 176 atoms): 44 to 519 s each on 16 vCPUs (AMD EPYC).", "r²SCAN+rVV10 single point of a slab in our DFT code (176 atoms): 264 s on 60 vCPUs (AMD EPYC).", "r²SCAN+rVV10 single point of a slab in our DFT code, 2 runs (56 to 120 atoms): 69 to 92 s each on 16 vCPUs (AMD EPYC).", "HSE06 band edges of Bi₂GeTe₄, at listed points and over the zone, in our DFT code (7 atoms): 21 s on 16 vCPUs (Intel Xeon).", "HSE06 band edges of Bi₂GeTe₄ over the zone, without and with spin–orbit coupling, each started from r²SCAN, in our DFT code (7 atoms): 93 s on 16 vCPUs (Intel Xeon).", "HSE06 band edges of Ga₂O₃, at listed points and over the zone, in our DFT code (10 atoms): 16 s on 16 vCPUs (Intel Xeon)."]}